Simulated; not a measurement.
{"subject": "Diffusion of S along the Σ5 (210)[001] symmetric tilt boundary of Cu (fcc)", "series": ["Solutes and the host's own atoms diffusing along the Σ5 (210)[001] symmetric tilt boundary of Cu (fcc), in which the moving element changes", "Diffusion of S along grain boundaries of Cu (fcc), in which the boundary changes", "Diffusion of S along the Σ5 (210)[001] symmetric tilt boundary of metals, in which the host changes"], "method": "Plane-wave PAW r²SCAN, at a cutoff of 450 eV, with no spin–orbit coupling, zero-point energy, tunnelling or entropy. The periodic cell has 180 sites and one defect, 8.8 Å from its images. Its size is fixed, as are the atoms at its second boundary, 12.3 Å away. The perfect crystal's cell has 108 sites, and meshes that are about as dense. A learned potential proposed the defect's forms and the hops between them, some of several atoms at once, within about 4.5 Å of the boundary. An optimiser of ours then relaxed on r²SCAN's forces the forms that might be lowest, and the forms and saddles of the lowest routes, aiming at 0.03 eV/Å, on 4 k-points and with a Gaussian smearing of 0.25 eV. Those runs had no spin. It passed by those of the host's hops that the potential, corrected by the case's DFT results, put about 0.3 eV or more under their route's top. Each relaxed hop was traced from end to end, in steps that move no atom by more than about 1 Å, so a short one may have no points but its ends and its top. No frequencies were calculated. Each energy is a single point on 27 k-points, with a search for lower electronic states, extrapolated from a smearing of 0.15 eV. There the program solves a few k-points and interpolates to the rest, and the search's trials take a coarser mesh. The other methods are such single points on r²SCAN's deciding structures, on 27 k-points, scaled to their own volume of Cu: PBEsol (360 eV, lengths × 0.9964) and RPBE (360 eV, lengths × 1.0269). Lengths, charges and moments are r²SCAN's. A route is a chain of hops that carries S on without end, at least partly along the named direction, and its migration barrier is its highest point over that defect's lowest form. A guest and its vacancy or extra atom travel together, within about half the cell's width, so routes on which they part are left out. Each activation energy counts from the lowest state in its own cell, so where the boundary binds the mover it can have a higher one than the crystal and still carry more. An activation energy adds the cost of forming that defect from the lowest state of S in the same cell, with the host's atoms taken from or given to the perfect crystal.", "known_errors": "In random cases without a gap, a second search, twice as hard and on another potential, changed the easiest direction's value by 0.03 eV on average (2% of the mean value), and by over 0.1 eV in 4 of 32, and the other direction's by 0.02 eV on average (1% of the mean value), and by over 0.1 eV in 3 of 32. In tests, mostly of metals' grain boundaries, a new search in a cell of about twice the area changed the easiest direction's value by 0.15 eV on average (8% of the mean value), and by over 0.1 eV in 7 of 12, and the other direction's by 0.13 eV on average (6% of the mean value), and by over 0.1 eV in 3 of 11. One ordered boundary or interface at 0 K isn't a real one, which is more disordered and has many routes.", "lab_check": "This sort missed its lab check, of activation energies in metals. Differences between guests in one metal were off by 0.41 eV, or 148% of their measured size. Differences between metals' self-diffusion were off by 0.50 eV, or 54% of their measured size. Most guests' measurements are of the triple product, which includes segregation, and were compared with the route's top over the guest in the perfect crystal. The median of three of our higher-energy boundaries stood for a polycrystal. Each was taken in its easiest direction, though a real polycrystal needs the harder ones too.", "clean_boundary": {"method": "r²SCAN", "crystal": "fcc", "sigma": 5, "disorientation_deg": 36.87, "energy_J_m2": 0.999, "excess_volume_A": 0.35, "work_of_separation_J_m2": 2.86, "roomiest_hole_radius_A": 2.02, "roomiest_hole_radius_in_the_bulk_A": 1.79, "repeat_in_coincidence_cells": 1, "found_by": "A search of 1,082 trials on interatomic potentials, ranked by the learned PET-MAD, varied the grains' slide, the boundary's number of atoms and its repeat, at the crystal's composition. r²SCAN relaxed the lowest candidates, and this is the lowest of those that ended soundly, or the simplest that ties with it."}, "in_the_perfect_crystal": [{"defect": "S on a site", "searched": {"PET-MAD": {"starts": 5, "forms": 1}, "r²SCAN": {"forms": 1}}, "forms": [{"form": "A", "S": {"neighbours_A": {"Cu": [2.55, 2.55, 2.55, 2.56, 2.56, 2.56, 2.56, 2.56, 2.57, 2.57, 2.57, 2.57]}, "next_atom_beyond_those_A": 3.59, "Voronoi_volume_A3": 11.9, "from_the_nearest_Cu_site_A": 0.01, "Bader_charge_e": -0.75}, "over_the_lowest_form_eV": {"r²SCAN": 0.0}}], "lowest_form_over_the_lowest_state_of_S_here_eV": {"r²SCAN": 0.0, "PBEsol": 0.0, "RPBE": 0.0}}, {"defect": "S in place of Cu, with one Cu vacancy", "searched": {"PET-MAD": {"starts": 20, "forms": 5, "paths": 9}, "r²SCAN": {"forms": 1, "paths": 2}}, "forms": [{"form": "A", "S": {"neighbours_A": {"Cu": [2.4, 2.4, 2.41, 2.41, 2.55, 2.58, 2.7, 2.71, 2.72, 2.72, 2.81]}, "next_atom_beyond_those_A": 3.39, "Voronoi_volume_A3": 13.1, "from_the_nearest_Cu_site_A": 0.29, "Bader_charge_e": -0.74}, "emptiest_Cu_site_before_it_was_emptied": {"neighbours_A": {"Cu": [2.53, 2.53, 2.53, 2.53, 2.53, 2.53, 2.53, 2.53, 2.53, 2.53, 2.53, 2.53]}, "next_atom_beyond_those_A": 3.58, "Voronoi_volume_A3": 11.4}, "nearest_atom_to_that_site_now_A": 2.24, "S_to_that_A": 2.24, "over_the_lowest_form_eV": {"r²SCAN": 0.0}}], "lowest_form_over_the_lowest_state_of_S_here_eV": {"r²SCAN": 0.73, "PBEsol": 0.87, "RPBE": 0.64}, "main_hops": [{"hop": 1, "between_forms": ["A", "A"], "atoms_that_move_A": [["S", 1.96]], "S_at_the_top": {"neighbours_A": {"Cu": [2.25, 2.26, 2.29, 2.29]}, "next_atom_beyond_those_A": 2.73, "Voronoi_volume_A3": 14.4, "Bader_charge_e": -0.71}, "top_over_its_two_ends_eV": {"r²SCAN": [0.2, 0.2]}, "top_over_the_lowest_form_eV": {"r²SCAN": 0.2}}, {"hop": 2, "between_forms": ["A", "A"], "atoms_that_move_A": [["Cu", 2.5]], "Cu_at_the_top": {"neighbours_A": {"S": [2.25], "Cu": [2.34, 2.36, 2.36, 2.75, 2.75, 2.75, 2.76]}, "next_atom_beyond_those_A": 3.29, "Voronoi_volume_A3": 14.5, "Bader_charge_e": 0.2}, "top_over_its_two_ends_eV": {"r²SCAN": [0.74, 0.74]}, "top_over_the_lowest_form_eV": {"r²SCAN": 0.74}}], "lowest_route_in_any_direction": {"hops_in_a_repeat": 4, "repeat_A": 2.53, "highest_hop": 2, "migration_barrier_eV": {"r²SCAN": 0.74, "PBEsol": 0.74, "RPBE": 0.64}}}, {"defect": "S as an interstitial, or on a site beside an interstitial Cu atom", "not_calculated": "The learned potential put this defect's forms, and any routes that it found, over 1 eV above another's."}], "at_the_boundary": [{"defect": "S on a site", "searched": {"PET-MAD": {"starts": 22, "forms": 6}, "r²SCAN": {"forms": 1}}, "forms": [{"form": "A", "S": {"height_A": 1.22, "neighbours_A": {"Cu": [2.22, 2.37, 2.37, 2.37, 2.37, 2.48, 2.48, 2.73, 2.74]}, "next_atom_beyond_those_A": 3.07, "Voronoi_volume_A3": 11.8, "from_the_nearest_Cu_site_A": 0.18, "Bader_charge_e": -0.81}, "over_the_lowest_form_eV": {"r²SCAN": 0.0}}], "lowest_form_over_the_lowest_state_of_S_here_eV": {"r²SCAN": 0.0, "PBEsol": 0.0, "RPBE": 0.0}}, {"defect": "S in place of Cu, with one Cu vacancy", "searched": {"PET-MAD": {"starts": 219, "forms": 195, "paths": 401}, "r²SCAN": {"forms": 27, "paths": 10, "further_tops_looked_at": 12}}, "forms": [{"form": "A", "S": {"height_A": 1.22, "neighbours_A": {"Cu": [2.21, 2.32, 2.35, 2.36, 2.39, 2.48, 2.54, 2.56, 2.72]}, "next_atom_beyond_those_A": 3.14, "Voronoi_volume_A3": 11.5, "from_the_nearest_Cu_site_A": 0.24, "Bader_charge_e": -0.82}, "emptiest_Cu_site_before_it_was_emptied": {"height_A": 1.13, "neighbours_A": {"Cu": [2.27, 2.4, 2.44, 2.44, 2.45, 2.45, 2.47, 2.62, 2.62, 2.7]}, "next_atom_beyond_those_A": 3.44, "Voronoi_volume_A3": 11.8}, "nearest_atom_to_that_site_now_A": 1.71, "S_to_that_A": 3.51, "over_the_lowest_form_eV": {"r²SCAN": 0.0}}, {"form": "B", "S": {"height_A": 1.21, "neighbours_A": {"Cu": [2.24, 2.31, 2.32, 2.42, 2.5, 2.53, 2.54, 2.58, 2.63]}, "next_atom_beyond_those_A": 3.25, "Voronoi_volume_A3": 11.7, "from_the_nearest_Cu_site_A": 0.41, "Bader_charge_e": -0.82}, "emptiest_Cu_site_before_it_was_emptied": {"height_A": 1.13, "neighbours_A": {"Cu": [2.27, 2.4, 2.44, 2.44, 2.45, 2.45, 2.47, 2.62, 2.62, 2.7]}, "next_atom_beyond_those_A": 3.44, "Voronoi_volume_A3": 11.8}, "nearest_atom_to_that_site_now_A": 1.78, "S_to_that_A": 4.04, "host_atoms_well_off_their_sites": 1, "over_the_lowest_form_eV": {"r²SCAN": 0.08}}, {"form": "C", "S": {"height_A": 1.21, "neighbours_A": {"Cu": [2.22, 2.31, 2.36, 2.37, 2.38, 2.54, 2.57, 2.6, 2.62]}, "next_atom_beyond_those_A": 3.19, "Voronoi_volume_A3": 11.6, "from_the_nearest_Cu_site_A": 0.29, "Bader_charge_e": -0.81}, "emptiest_Cu_site_before_it_was_emptied": {"height_A": 1.13, "neighbours_A": {"Cu": [2.27, 2.4, 2.44, 2.44, 2.45, 2.45, 2.47, 2.62, 2.62, 2.7]}, "next_atom_beyond_those_A": 3.44, "Voronoi_volume_A3": 11.8}, "nearest_atom_to_that_site_now_A": 1.7, "S_to_that_A": 4.64, "over_the_lowest_form_eV": {"r²SCAN": 0.11}}, {"form": "D", "S": {"height_A": 0.28, "neighbours_A": {"Cu": [2.16, 2.21, 2.24, 2.24, 2.36, 2.42]}, "next_atom_beyond_those_A": 2.96, "Voronoi_volume_A3": 12.3, "from_the_nearest_Cu_site_A": 1.8, "Bader_charge_e": -0.78}, "emptiest_Cu_site_before_it_was_emptied": {"height_A": 1.13, "neighbours_A": {"Cu": [2.27, 2.4, 2.44, 2.44, 2.45, 2.45, 2.47, 2.62, 2.62, 2.7]}, "next_atom_beyond_those_A": 3.44, "Voronoi_volume_A3": 11.8}, "nearest_atom_to_that_site_now_A": 1.98, "S_to_that_A": 2.0, "over_the_lowest_form_eV": {"r²SCAN": 0.11}}, {"form": "E", "S": {"height_A": 1.24, "neighbours_A": {"Cu": [2.29, 2.3, 2.32, 2.39, 2.42, 2.44, 2.46, 2.47, 2.53]}, "next_atom_beyond_those_A": 3.1, "Voronoi_volume_A3": 11.0, "from_the_nearest_Cu_site_A": 0.7, "Bader_charge_e": -0.84}, "emptiest_Cu_site_before_it_was_emptied": {"height_A": 2.56, "neighbours_A": {"Cu": [2.44, 2.44, 2.51, 2.52, 2.52, 2.53, 2.53, 2.54, 2.57, 2.57, 2.59, 2.65]}, "next_atom_beyond_those_A": 3.46, "Voronoi_volume_A3": 11.5}, "nearest_atom_to_that_site_now_A": 1.6, "S_to_that_A": 4.06, "host_atoms_well_off_their_sites": 6, "over_the_lowest_form_eV": {"r²SCAN": 0.56}}, {"form": "F", "S": {"height_A": 2.01, "neighbours_A": {"Cu": [2.22, 2.27, 2.29, 2.3, 2.32, 2.43]}, "next_atom_beyond_those_A": 2.76, "Voronoi_volume_A3": 12.3, "from_the_nearest_Cu_site_A": 1.16, "Bader_charge_e": -0.77}, "emptiest_Cu_site_before_it_was_emptied": {"height_A": 1.13, "neighbours_A": {"Cu": [2.27, 2.4, 2.44, 2.44, 2.45, 2.45, 2.47, 2.62, 2.62, 2.7]}, "next_atom_beyond_those_A": 3.44, "Voronoi_volume_A3": 11.8}, "nearest_atom_to_that_site_now_A": 1.78, "S_to_that_A": 2.46, "host_atoms_well_off_their_sites": 4, "over_the_lowest_form_eV": {"r²SCAN": 0.67}}], "lowest_form_over_the_lowest_state_of_S_here_eV": {"r²SCAN": 0.41, "PBEsol": 0.41, "RPBE": 0.33}, "main_hops": [{"hop": 1, "between_forms": ["B", "one that isn't listed"], "atoms_that_move_A": [["Cu", 2.44], ["Cu", 2.22]], "Cu_at_the_top": {"height_A": 1.37, "neighbours_A": {"Cu": [2.34, 2.38, 2.39, 2.41, 2.48, 2.54, 2.73, 2.83, 2.89, 2.92]}, "next_atom_beyond_those_A": 3.02, "Voronoi_volume_A3": 12.8, "Bader_charge_e": 0.03}, "top_over_the_lowest_form_eV": {"r²SCAN": 0.39}}, {"hop": 2, "between_forms": ["D", "one that isn't listed"], "atoms_that_move_A": [["S", 2.01]], "S_at_the_top": {"height_A": 0.71, "neighbours_A": {"Cu": [2.15, 2.16, 2.22, 2.24]}, "next_atom_beyond_those_A": 2.77, "Voronoi_volume_A3": 12.8, "Bader_charge_e": -0.77}, "top_over_the_lowest_form_eV": {"r²SCAN": 0.46}}, {"hop": 3, "between_forms": ["A", "D"], "atoms_that_move_A": [["S", 2.02]], "S_at_the_top": {"height_A": 0.71, "neighbours_A": {"Cu": [2.15, 2.16, 2.23, 2.25]}, "next_atom_beyond_those_A": 2.79, "Voronoi_volume_A3": 12.8, "Bader_charge_e": -0.77}, "top_over_its_two_ends_eV": {"r²SCAN": [0.48, 0.37]}, "top_over_the_lowest_form_eV": {"r²SCAN": 0.48}}, {"hop": 4, "between_forms": ["one that isn't listed", "F"], "atoms_that_move_A": [["Cu", 1.74], ["Cu", 1.44]], "Cu_at_the_top": {"height_A": 1.11, "neighbours_A": {"Cu": [2.34, 2.42, 2.46, 2.49, 2.51, 2.67, 2.67, 2.77], "S": [2.41]}, "next_atom_beyond_those_A": 2.97, "Voronoi_volume_A3": 13.0, "Bader_charge_e": 0.11}, "top_over_the_lowest_form_eV": {"r²SCAN": 0.88}}, {"hop": 5, "between_forms": ["F", "E"], "atoms_that_move_A": [["S", 3.07], ["Cu", 1.01], ["Cu", 0.87]], "S_at_the_top": {"height_A": 1.43, "neighbours_A": {"Cu": [2.18, 2.23, 2.24, 2.28, 2.38, 2.53, 2.54, 2.69]}, "next_atom_beyond_those_A": 3.13, "Voronoi_volume_A3": 11.8, "Bader_charge_e": -0.8}, "top_over_its_two_ends_eV": {"r²SCAN": [0.27, 0.37]}, "top_over_the_lowest_form_eV": {"r²SCAN": 0.94}}], "lowest_route_along_[001]": {"hops_in_a_repeat": 5, "repeat_A": {"[001]": 3.58, "[1-20]": 0.0}, "highest_hop": 3, "migration_barrier_eV": {"r²SCAN": 0.48, "PBEsol": 0.57, "RPBE": 0.38}}, "lowest_route_along_[1-20]": {"highest_hop": 5, "migration_barrier_eV": {"r²SCAN": 0.94, "PBEsol": 0.98, "RPBE": 0.78}}}, {"defect": "S as an interstitial, or on a site beside an interstitial Cu atom", "searched": {"PET-MAD": {"starts": 148, "forms": 33, "paths": 365}, "r²SCAN": {"forms": 5, "paths": 4, "further_tops_looked_at": 10}}, "forms": [{"form": "A", "S": {"height_A": 1.23, "neighbours_A": {"Cu": [2.24, 2.38, 2.42, 2.42, 2.43, 2.43, 2.44, 2.83, 2.85, 2.9]}, "next_atom_beyond_those_A": 3.45, "Voronoi_volume_A3": 12.2, "from_the_nearest_Cu_site_A": 0.15, "Bader_charge_e": -0.8}, "Cu_atom_farthest_off_a_site": {"height_A": 0.01, "neighbours_A": {"Cu": [2.26, 2.27, 2.33, 2.34, 2.34, 2.35, 2.37, 2.58, 2.59, 2.87, 2.87]}, "next_atom_beyond_those_A": 3.53, "Voronoi_volume_A3": 10.5, "from_the_nearest_Cu_site_A": 1.98}, "S_to_that_A": 3.59, "host_atoms_well_off_their_sites": 1, "over_the_lowest_form_eV": {"r²SCAN": 0.0}}, {"form": "B", "S": {"height_A": 0.0, "neighbours_A": {"Cu": [2.22, 2.22, 2.3, 2.3, 2.3, 2.3, 2.33]}, "next_atom_beyond_those_A": 2.74, "Voronoi_volume_A3": 10.4, "from_the_nearest_Cu_site_A": 2.0, "Bader_charge_e": -0.82}, "over_the_lowest_form_eV": {"r²SCAN": 0.01}}, {"form": "C", "S": {"height_A": 1.19, "neighbours_A": {"Cu": [2.24, 2.38, 2.4, 2.43, 2.44, 2.47, 2.47, 2.48, 2.86, 2.93]}, "next_atom_beyond_those_A": 3.43, "Voronoi_volume_A3": 12.0, "from_the_nearest_Cu_site_A": 0.06, "Bader_charge_e": -0.79}, "Cu_atom_farthest_off_a_site": {"height_A": 0.01, "neighbours_A": {"Cu": [2.27, 2.27, 2.33, 2.33, 2.34, 2.35, 2.36, 2.46, 2.55, 2.83, 2.91]}, "next_atom_beyond_those_A": 3.57, "Voronoi_volume_A3": 10.2, "from_the_nearest_Cu_site_A": 1.99}, "S_to_that_A": 4.63, "host_atoms_well_off_their_sites": 1, "over_the_lowest_form_eV": {"r²SCAN": 0.08}}, {"form": "D", "S": {"height_A": 0.01, "neighbours_A": {"Cu": [2.21, 2.24, 2.24, 2.24, 2.25]}, "next_atom_beyond_those_A": 3.01, "Voronoi_volume_A3": 12.7, "from_the_nearest_Cu_site_A": 1.05, "Bader_charge_e": -0.71}, "Cu_atom_farthest_off_a_site": {"height_A": 0.01, "neighbours_A": {"S": [2.21], "Cu": [2.33, 2.33, 2.37, 2.37, 2.47, 2.47, 2.65, 2.66]}, "next_atom_beyond_those_A": 3.08, "Voronoi_volume_A3": 11.5, "from_the_nearest_Cu_site_A": 1.27}, "S_to_that_A": 2.21, "host_atoms_well_off_their_sites": 1, "over_the_lowest_form_eV": {"r²SCAN": 0.41}}, {"form": "E", "S": {"height_A": 0.0, "neighbours_A": {"Cu": [2.3, 2.31, 2.44, 2.5, 2.5, 2.56, 2.57]}, "next_atom_beyond_those_A": 2.97, "Voronoi_volume_A3": 13.6, "from_the_nearest_Cu_site_A": 0.71, "Bader_charge_e": -0.71}, "Cu_atom_farthest_off_a_site": {"height_A": 0.0, "neighbours_A": {"Cu": [2.25, 2.25, 2.44, 2.44, 2.44, 2.51, 2.51, 2.71, 2.9, 2.91], "S": [2.44]}, "next_atom_beyond_those_A": 3.31, "Voronoi_volume_A3": 11.3, "from_the_nearest_Cu_site_A": 1.74}, "S_to_that_A": 2.44, "host_atoms_well_off_their_sites": 1, "over_the_lowest_form_eV": {"r²SCAN": 0.76}}], "lowest_form_over_the_lowest_state_of_S_here_eV": {"r²SCAN": 0.35, "PBEsol": 0.29, "RPBE": 0.29}, "main_hops": [{"hop": 1, "between_forms": ["B", "D"], "atoms_that_move_A": [["S", 1.62], ["Cu", 1.21]], "S_at_the_top": {"height_A": 0.0, "neighbours_A": {"Cu": [2.16, 2.16, 2.2, 2.26, 2.26]}, "next_atom_beyond_those_A": 2.66, "Voronoi_volume_A3": 11.6, "Bader_charge_e": -0.73}, "top_over_its_two_ends_eV": {"r²SCAN": [0.44, 0.04]}, "top_over_the_lowest_form_eV": {"r²SCAN": 0.45}}, {"hop": 2, "between_forms": ["B", "D"], "atoms_that_move_A": [["S", 2.65], ["Cu", 1.21]], "S_at_the_top": {"height_A": 0.0, "neighbours_A": {"Cu": [2.17, 2.17, 2.18, 2.25, 2.25]}, "next_atom_beyond_those_A": 2.76, "Voronoi_volume_A3": 11.9, "Bader_charge_e": -0.72}, "top_over_its_two_ends_eV": {"r²SCAN": [0.46, 0.06]}, "top_over_the_lowest_form_eV": {"r²SCAN": 0.47}}, {"hop": 3, "between_forms": ["B", "E"], "atoms_that_move_A": [["S", 2.49], ["Cu", 1.94]], "S_at_the_top": {"height_A": 0.03, "neighbours_A": {"Cu": [2.27, 2.28, 2.3, 2.32, 2.39, 2.61, 2.66, 2.66, 2.74]}, "next_atom_beyond_those_A": 3.18, "Voronoi_volume_A3": 12.5, "Bader_charge_e": -0.75}, "top_over_its_two_ends_eV": {"r²SCAN": [0.9, 0.15]}, "top_over_the_lowest_form_eV": {"r²SCAN": 0.91}}], "lowest_route_along_[001]": {"hops_in_a_repeat": 2, "repeat_A": {"[001]": 3.58, "[1-20]": 0.0}, "highest_hop": 2, "migration_barrier_eV": {"r²SCAN": 0.47, "PBEsol": 0.52, "RPBE": 0.36}}, "lowest_route_along_[1-20]": {"hops_in_a_repeat": 2, "repeat_A": {"[001]": 1.79, "[1-20]": 4.0}, "highest_hop": 3, "migration_barrier_eV": {"r²SCAN": 0.91, "PBEsol": 0.96, "RPBE": 0.79}}}], "result": {"in the perfect crystal": {"carried_in_r²SCAN_by": "S in place of Cu, with one Cu vacancy", "activation_energy_eV": {"r²SCAN": 1.47, "PBEsol": 1.61, "RPBE": 1.28}}, "along [001]": {"carried_in_r²SCAN_by": "S as an interstitial, or on a site beside an interstitial Cu atom", "activation_energy_eV": {"r²SCAN": 0.82, "PBEsol": 0.81, "RPBE": 0.64}}, "along [1-20]": {"carried_in_r²SCAN_by": "S as an interstitial, or on a site beside an interstitial Cu atom", "activation_energy_eV": {"r²SCAN": 1.26, "PBEsol": 1.26, "RPBE": 1.08}}, "segregation_energy_eV_negative_if_bound": {"r²SCAN": -1.15, "PBEsol": -1.07, "RPBE": -0.97}, "easiest_top_over_the_lowest_state_in_the_perfect_crystal_eV": {"r²SCAN": -0.33, "PBEsol": -0.26, "RPBE": -0.33}, "easiest_direction_less_the_perfect_crystal_eV": {"r²SCAN": -0.65, "PBEsol": -0.8, "RPBE": -0.64}, "agreement": "The methods agree on the sign. In r²SCAN, PBEsol and RPBE the activation energy is lower along the boundary. They span 0.16 eV, or 20% of the largest.", "with_the_segregation_energy_counted": {"about": "That difference plus the segregation energy is the change in the activation energy of the flux of S, while it's dilute and in equilibrium with the perfect crystal. A strongly bound one soon fills its sites, and then gains less.", "easiest_direction_less_the_perfect_crystal_eV": {"r²SCAN": -1.81, "PBEsol": -1.87, "RPBE": -1.61}, "agreement": "The methods agree on the sign. In r²SCAN, PBEsol and RPBE that flux has a lower activation energy along the boundary. They span 0.26 eV, or 14% of the largest."}, "log10_rates": {"about": "The common logarithm of (kT/h) exp(−E/kT), per second, with that activation energy as E. The prefactor is assumed, and entropies and correlation are left out, so it may be off by a few powers of ten.", "at_100_C": {"easiest direction": {"r²SCAN": 1.8, "PBEsol": 2.0, "RPBE": 4.2, "spread": 2.4}, "perfect crystal": {"r²SCAN": -7.0, "PBEsol": -8.9, "RPBE": -4.4, "spread": 4.5}}, "at_400_C": {"easiest direction": {"r²SCAN": 7.0, "PBEsol": 7.1, "RPBE": 8.4, "spread": 1.4}, "perfect crystal": {"r²SCAN": 2.1, "PBEsol": 1.1, "RPBE": 3.6, "spread": 2.5}}}}, "structures": {"of": "S as an interstitial, or on a site beside an interstitial Cu atom, at the boundary, relaxed in r²SCAN", "cell_A": [[10.727, 0.0, 0.0], [3.5757, 7.9954, 0.0], [0.0, 0.0, 24.6857]], "boundary_at_z_A": 12.34, "symbols": "Cu Cu Cu Cu Cu Cu Cu Cu Cu Cu Cu Cu Cu Cu Cu Cu Cu Cu Cu Cu Cu Cu Cu Cu Cu Cu Cu Cu Cu Cu Cu Cu Cu Cu Cu Cu Cu Cu Cu Cu Cu Cu Cu Cu Cu Cu Cu Cu Cu Cu Cu Cu Cu Cu Cu Cu Cu Cu Cu Cu Cu Cu Cu Cu Cu Cu Cu Cu Cu Cu Cu Cu Cu Cu Cu Cu Cu Cu Cu Cu Cu Cu Cu Cu Cu Cu Cu Cu Cu Cu Cu Cu Cu Cu Cu Cu Cu Cu Cu Cu Cu Cu Cu Cu Cu Cu Cu Cu Cu Cu Cu Cu Cu Cu Cu Cu Cu Cu Cu Cu Cu Cu Cu Cu Cu Cu Cu Cu Cu Cu Cu Cu Cu Cu Cu Cu Cu Cu Cu Cu Cu Cu Cu Cu Cu Cu Cu Cu Cu Cu Cu Cu Cu Cu Cu Cu Cu Cu Cu Cu Cu Cu Cu Cu Cu Cu Cu Cu Cu Cu Cu Cu Cu Cu Cu Cu Cu Cu Cu Cu S", "lowest_form_A": [[-0.89, 3.9, 0.0], [0.89, 2.36, 1.13], [2.68, 0.77, 1.67], [2.68, 0.77, 23.01], [0.89, 2.36, 23.55], [2.68, 3.9, 0.0], [4.47, 2.36, 1.13], [6.26, 0.77, 1.67], [6.26, 0.77, 23.01], [4.47, 2.36, 23.55], [0.89, 7.9, 0.0], [2.68, 6.36, 1.13], [4.47, 4.77, 1.67], [4.47, 4.77, 23.01], [2.68, 6.36, 23.55], [6.26, 3.9, 0.0], [8.04, 2.36, 1.13], [9.83, 0.77, 1.67], [9.83, 0.77, 23.01], [8.04, 2.36, 23.55], [4.47, 7.9, 0.0], [6.26, 6.36, 1.13], [8.04, 4.77, 1.67], [8.04, 4.77, 23.01], [6.26, 6.36, 23.55], [8.04, 7.9, 0.0], [9.83, 6.36, 1.13], [11.62, 4.77, 1.67], [11.62, 4.77, 23.01], [9.83, 6.36, 23.55], [-0.9, 3.2, 2.56], [0.89, 1.56, 3.4], [0.9, 3.98, 4.14], [-0.9, 2.37, 4.96], [0.89, 0.77, 5.77], [0.9, 3.17, 6.52], [2.69, 1.56, 7.33], [0.89, -0.04, 8.17], [0.93, 2.37, 8.88], [2.73, 0.71, 9.7], [-0.9, 3.24, 10.35], [2.73, -0.04, 12.34], [1.05, 1.56, 13.52], [-0.89, 3.22, 14.34], [2.74, 0.7, 14.96], [0.94, 2.37, 15.79], [0.89, -0.03, 16.5], [2.69, 1.56, 17.35], [0.91, 3.16, 18.17], [0.89, 0.77, 18.91], [-0.89, 2.38, 19.72], [0.9, 3.98, 20.55], [0.89, 1.56, 21.29], [-0.89, 3.2, 22.13], [2.68, 3.2, 2.55], [4.47, 1.56, 3.39], [4.47, 3.98, 4.13], [2.68, 2.38, 4.94], [4.47, 0.76, 5.75], [4.47, 3.17, 6.52], [6.25, 1.56, 7.33], [4.47, -0.07, 8.13], [4.47, 2.37, 8.89], [6.2, 0.72, 9.72], [2.73, 3.18, 10.56], [4.44, 1.57, 11.2], [6.2, 0.12, 12.28], [4.46, 1.57, 13.48], [2.73, 3.18, 14.1], [6.2, 0.75, 14.98], [4.46, 2.37, 15.79], [4.47, -0.06, 16.56], [6.24, 1.56, 17.36], [4.46, 3.17, 18.16], [4.47, 0.76, 18.93], [2.69, 2.37, 19.74], [4.47, 3.97, 20.55], [4.47, 1.56, 21.3], [2.68, 3.2, 22.14], [0.9, 7.2, 2.55], [2.68, 5.56, 3.39], [2.68, 7.97, 4.15], [0.9, 6.38, 4.95], [2.68, 4.77, 5.75], [2.68, 7.17, 6.55], [4.46, 5.57, 7.34], [2.69, 3.98, 8.13], [2.68, 6.39, 8.93], [4.47, 4.76, 9.72], [0.87, 7.15, 10.64], [2.69, 5.54, 11.19], [4.47, 3.99, 12.33], [2.73, 5.54, 13.48], [0.85, 7.15, 14.0], [4.47, 4.75, 14.96], [2.68, 6.4, 15.74], [2.68, 3.98, 16.54], [4.46, 5.57, 17.34], [2.68, 7.17, 18.14], [2.69, 4.77, 18.94], [0.9, 6.38, 19.74], [2.68, 7.98, 20.54], [2.68, 5.56, 21.3], [0.9, 7.2, 22.14], [6.26, 3.2, 2.55], [8.05, 1.56, 3.4], [8.04, 3.98, 4.14], [6.26, 2.38, 4.94], [8.05, 0.77, 5.78], [8.04, 3.17, 6.52], [9.83, 1.56, 7.37], [8.04, -0.04, 8.19], [8.01, 2.37, 8.88], [9.84, 0.75, 9.82], [6.2, 3.18, 10.57], [7.92, 1.55, 11.15], [9.84, -0.22, 12.33], [7.9, 1.57, 13.51], [6.2, 3.19, 14.08], [9.82, 0.75, 14.84], [8.01, 2.38, 15.8], [8.05, -0.04, 16.5], [9.83, 1.55, 17.31], [8.03, 3.16, 18.17], [8.05, 0.77, 18.91], [6.25, 2.37, 19.74], [8.04, 3.98, 20.55], [8.05, 1.56, 21.29], [6.26, 3.2, 22.14], [4.47, 7.2, 2.55], [6.26, 5.56, 3.39], [6.26, 7.98, 4.14], [4.46, 6.38, 4.94], [6.25, 4.77, 5.75], [6.25, 7.16, 6.53], [8.04, 5.56, 7.34], [6.25, 3.96, 8.13], [6.26, 6.36, 8.91], [8.03, 4.75, 9.74], [4.49, 7.14, 10.63], [6.26, 5.56, 11.2], [7.92, 3.88, 12.28], [6.22, 5.57, 13.47], [4.49, 7.17, 14.06], [8.0, 4.74, 14.95], [6.26, 6.36, 15.77], [6.25, 3.96, 16.55], [8.04, 5.55, 17.36], [6.24, 7.16, 18.15], [6.25, 4.77, 18.94], [4.46, 6.38, 19.74], [6.25, 7.97, 20.54], [6.26, 5.56, 21.3], [4.47, 7.2, 22.14], [8.05, 7.2, 2.55], [9.83, 5.56, 3.38], [9.84, 7.97, 4.15], [8.04, 6.38, 4.95], [9.84, 4.78, 5.73], [9.84, 7.15, 6.56], [11.63, 5.57, 7.34], [9.83, 3.98, 8.06], [9.83, 6.33, 8.98], [11.63, 4.76, 9.74], [8.04, 7.15, 10.64], [9.82, 5.54, 11.33], [11.76, 3.87, 12.28], [1.05, 1.53, 11.17], [8.06, 7.14, 14.01], [11.66, 4.75, 14.95], [9.83, 6.37, 15.79], [9.84, 3.96, 16.64], [11.64, 5.57, 17.35], [9.84, 7.16, 18.14], [9.84, 4.78, 18.96], [8.04, 6.38, 19.74], [9.84, 7.97, 20.53], [9.83, 5.56, 21.3], [8.05, 7.2, 22.13], [-0.88, 2.15, 12.33], [9.83, 5.52, 13.57]], "top_of_the_easiest_route_A": [[-0.89, 3.9, 0.0], [0.89, 2.36, 1.13], [2.68, 0.77, 1.67], [2.68, 0.77, 23.01], [0.89, 2.36, 23.55], [2.68, 3.9, 0.0], [4.47, 2.36, 1.13], [6.26, 0.77, 1.67], [6.26, 0.77, 23.01], [4.47, 2.36, 23.55], [0.89, 7.9, 0.0], [2.68, 6.36, 1.13], [4.47, 4.77, 1.67], [4.47, 4.77, 23.01], [2.68, 6.36, 23.55], [6.26, 3.9, 0.0], [8.04, 2.36, 1.13], [9.83, 0.77, 1.67], [9.83, 0.77, 23.01], [8.04, 2.36, 23.55], [4.47, 7.9, 0.0], [6.26, 6.36, 1.13], [8.04, 4.77, 1.67], [8.04, 4.77, 23.01], [6.26, 6.36, 23.55], [8.04, 7.9, 0.0], [9.83, 6.36, 1.13], [11.62, 4.77, 1.67], [11.62, 4.77, 23.01], [9.83, 6.36, 23.55], [-0.9, 3.2, 2.55], [0.89, 1.56, 3.39], [0.89, 3.97, 4.13], [-0.9, 2.37, 4.94], [0.88, 0.76, 5.76], [0.87, 3.16, 6.52], [2.67, 1.56, 7.34], [0.88, -0.05, 8.15], [0.85, 2.38, 8.89], [2.67, 0.74, 9.69], [-0.93, 3.21, 10.62], [0.83, 1.47, 11.16], [2.7, -0.1, 12.34], [0.83, 1.47, 13.53], [-0.93, 3.2, 14.07], [2.67, 0.74, 15.0], [0.84, 2.38, 15.8], [0.88, -0.05, 16.54], [2.67, 1.56, 17.35], [0.87, 3.16, 18.17], [0.88, 0.76, 18.92], [-0.9, 2.37, 19.74], [0.89, 3.97, 20.55], [0.89, 1.56, 21.29], [-0.9, 3.2, 22.14], [2.68, 3.2, 2.55], [4.47, 1.56, 3.39], [4.47, 3.97, 4.13], [2.68, 2.37, 4.95], [4.47, 0.77, 5.75], [4.48, 3.16, 6.51], [6.28, 1.54, 7.33], [4.48, -0.04, 8.13], [4.52, 2.34, 8.86], [6.27, 0.7, 9.77], [2.77, 3.19, 10.33], [4.47, 1.58, 11.18], [6.18, 0.06, 12.34], [4.47, 1.57, 13.5], [2.77, 3.18, 14.36], [6.27, 0.7, 14.92], [4.52, 2.35, 15.82], [4.48, -0.04, 16.56], [6.28, 1.54, 17.36], [4.48, 3.16, 18.18], [4.47, 0.77, 18.93], [2.68, 2.37, 19.74], [4.47, 3.97, 20.56], [4.47, 1.56, 21.29], [2.68, 3.2, 22.13], [0.89, 7.2, 2.55], [2.68, 5.56, 3.38], [2.68, 7.96, 4.14], [0.89, 6.37, 4.94], [2.68, 4.76, 5.73], [2.67, 7.15, 6.54], [4.48, 5.56, 7.32], [2.68, 3.97, 8.07], [2.67, 6.34, 8.9], [4.53, 4.74, 9.69], [0.86, 7.11, 10.74], [2.78, 5.61, 11.17], [4.55, 4.01, 12.34], [2.78, 5.61, 13.51], [0.86, 7.1, 13.94], [4.53, 4.73, 14.99], [2.67, 6.34, 15.78], [2.68, 3.97, 16.61], [4.48, 5.56, 17.37], [2.67, 7.15, 18.15], [2.68, 4.76, 18.95], [0.89, 6.36, 19.75], [2.68, 7.96, 20.55], [2.68, 5.55, 21.3], [0.89, 7.2, 22.14], [6.26, 3.2, 2.55], [8.05, 1.56, 3.39], [8.04, 3.97, 4.13], [6.26, 2.37, 4.94], [8.05, 0.75, 5.76], [8.05, 3.15, 6.52], [9.81, 1.54, 7.34], [8.04, -0.07, 8.18], [8.04, 2.35, 8.92], [9.8, 0.69, 9.75], [6.26, 3.14, 10.62], [8.07, 1.56, 11.21], [9.86, -0.05, 12.34], [8.06, 1.55, 13.48], [6.26, 3.14, 14.06], [9.8, 0.69, 14.94], [8.04, 2.35, 15.77], [8.04, -0.07, 16.51], [9.81, 1.54, 17.35], [8.05, 3.15, 18.16], [8.05, 0.75, 18.93], [6.26, 2.37, 19.74], [8.04, 3.97, 20.55], [8.04, 1.55, 21.3], [6.26, 3.2, 22.14], [4.47, 7.2, 2.55], [6.26, 5.56, 3.39], [6.26, 7.98, 4.14], [4.47, 6.37, 4.94], [6.26, 4.76, 5.74], [6.26, 7.17, 6.52], [8.04, 5.55, 7.32], [6.27, 3.94, 8.11], [6.26, 6.36, 8.88], [8.0, 4.72, 9.71], [4.53, 7.14, 10.58], [6.28, 5.54, 11.2], [8.02, 3.96, 12.34], [6.27, 5.54, 13.49], [4.52, 7.13, 14.1], [8.0, 4.72, 14.98], [6.26, 6.36, 15.8], [6.27, 3.94, 16.57], [8.04, 5.55, 17.36], [6.26, 7.17, 18.16], [6.26, 4.76, 18.94], [4.47, 6.37, 19.75], [6.26, 7.97, 20.55], [6.26, 5.56, 21.3], [4.47, 7.2, 22.14], [8.04, 7.2, 2.55], [9.83, 5.56, 3.39], [9.83, 7.97, 4.14], [8.04, 6.38, 4.94], [9.83, 4.76, 5.75], [9.84, 7.15, 6.52], [11.6, 5.55, 7.33], [9.82, 3.95, 8.14], [9.8, 6.37, 8.9], [11.58, 4.78, 9.73], [7.96, 7.22, 10.57], [9.63, 5.65, 11.18], [11.48, 4.8, 12.34], [9.63, 5.65, 13.5], [7.96, 7.21, 14.11], [11.58, 4.78, 14.95], [9.8, 6.37, 15.78], [9.81, 3.95, 16.54], [11.6, 5.55, 17.36], [9.84, 7.15, 18.16], [9.82, 4.76, 18.94], [8.04, 6.37, 19.75], [9.83, 7.97, 20.55], [9.83, 5.56, 21.3], [8.04, 7.2, 22.14], [1.98, 2.99, 12.34]]}, "run_times": ["search for forms and paths on the learned potential PET-MAD, 20 runs (107 to 181 atoms): 2 to 5,277 s each on 8 vCPUs (AMD EPYC, Intel Xeon).", "search for forms and paths on the learned potential PET-MAD, 2 runs (179 to 181 atoms): 3,297 to 5,149 s each on 16 vCPUs (AMD EPYC, Intel Xeon).", "r²SCAN relaxations of forms, paths and saddles in the DFT code, 54 runs (179 to 181 atoms): 104 to 3,525 s each on 16 vCPUs (AMD EPYC, Intel Xeon).", "r²SCAN single point, with a search for lower electronic states, in the DFT code, 23 runs (107 to 181 atoms): 30 to 73 s each on one H200.", "PBEsol stresses of the perfect crystal, for its lattice, in the DFT code (1 atoms): 4 s on 16 vCPUs (AMD EPYC).", "PBEsol single point, with a search for lower electronic states, in the DFT code, 10 runs (179 to 181 atoms): 25 to 37 s each on one H200.", "RPBE stresses of the perfect crystal, for its lattice, in the DFT code (1 atoms): 5 s on 16 vCPUs (AMD EPYC).", "RPBE single point, with a search for lower electronic states, in the DFT code, 10 runs (179 to 181 atoms): 26 to 35 s each on one H200.", "r²SCAN single point, with a search for lower electronic states, in the DFT code, 2 runs (108 to 180 atoms): 371 to 819 s each on 16 vCPUs (AMD EPYC).", "PBEsol single point, with a search for lower electronic states, in the DFT code (180 atoms): 609 s on 16 vCPUs (AMD EPYC).", "RPBE single point, with a search for lower electronic states, in the DFT code (180 atoms): 500 s on 16 vCPUs (AMD EPYC).", "r²SCAN relaxations of forms, paths and saddles in the DFT code, 4 runs (107 to 108 atoms): 102 to 197 s each on 8 vCPUs (AMD EPYC).", "PBEsol single point, with a search for lower electronic states, in the DFT code, 4 runs (107 to 108 atoms): 311 to 346 s each on 8 vCPUs (AMD EPYC).", "RPBE single point, with a search for lower electronic states, in the DFT code, 4 runs (107 to 108 atoms): 335 to 354 s each on 8 vCPUs (AMD EPYC).", "r²SCAN single point, with a search for lower electronic states, in the DFT code (107 atoms): 41 s on one H100."]}